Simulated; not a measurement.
{"material": "I4₁md NbAs(103) on R-3c LaAlO₃(11-20)", "family": "metals on semiconductors and insulators", "design": {"substrate": "LaAlO3", "film": "NbAs", "fit": 1}, "method": "One abrupt interface between two stoichiometric slabs in vacuum, at 0 K, with the film strained to the substrate. Each crystal was relaxed beforehand in r²SCAN+rVV10 in VASP. The learned potential PET-MAD ranked its faces and endings, and with D3 chose the arrangement, and but for a ferromagnet set the film's thinning and inner displacements and each slab's far face, which DFT holds as they are. r²SCAN+rVV10 in our DFT code (PAW, 480 eV, dipole correction) relaxed up to 6 Å on each side of the interface, and the same atoms of each slab alone, for up to three pairs of endings. The values are those of the pair with the highest work of separation less what its two cuts cost in the potential. Band edges are those of the unstrained bulk crystals in HSE06, plus any spin–orbit shift from r²SCAN in VASP, lined up by the atoms' potentials in each slab's middle, and followed to the interface along any field there.", "check_against_measurements": {"summary": "The barriers were compared with published measurements on 249 pairs, whatever face was measured and with a pair's two barriers related by its measured gap, and were 0.45 eV off for electrons and 0.53 for holes (root mean square), with the largest misses on wide gaps. Their differences between two substrates under one metal beat predicting none, though for electrons only narrowly without the gaps of over 5 eV, but those between two metals on one substrate didn't: they were 0.44 eV off against 0.38, though 70% of those measured at 0.2 eV or more had the right sign. The works were compared with those of 62 pairs, mostly from liquid drops on ceramics or glass and then raised by 28% (the median by which the solid metals' calculated surface energies exceed their liquids' measured surface tensions), and were 0.76 J/m² too high on average, most of all on nitrides, SiC and diamond, and their differences were worse than predicting none (1.04 against 0.54 J/m²). The dipole is unchecked. Where two metals' barriers were calculated to differ by 0.65 eV or more, the measured difference was typically a third of that, so a ranking of metals is the calculation's, and may not hold in real contacts. The 25 electron barriers that were calculated at 0.6 eV or less, with 1.5 eV or more for holes, were 0.5 eV too low on average. About a fifth of the library was added after this comparison: most of its magnets, ordered alloys and semimetals, every crystal of over 24 atoms, and those with Pr, Nd or a noble gas. Eleven electron barriers with those metals, seven of them Cr's, were then 0.77 eV off, or 0.43 without Cr on BN, which was 2.2 eV too low. Three more were stopped unfinished.", "properties": {"electron barrier": {"bar": "missed, with an error in a change of substrate of 0.63 eV, against a bar of 0.40 and 1.31 for predicting no change", "least_change_taken_as_resolved": "0.65 eV"}, "hole barrier": {"bar": "missed, with an error in a change of substrate of 0.80 eV, against a bar of 0.40 and 1.71 for predicting no change", "least_change_taken_as_resolved": "0.8 eV"}}, "failed": {"a barrier's change between two metals on one substrate": "an error of 0.44 eV, against a bar of 0.40 and 0.38 for predicting no change", "work of separation": "an error in a change of 1.04 J/m², against a bar of 0.45 and 0.54 for predicting no change"}}, "warnings": ["Nothing tests whether the two crystals would react, or whether this interface could be grown. Other faces, endings or oxygen contents can give very different values."], "caution": "Some of these results are doubtful; see the notes after them.", "substrate": {"formula": "LaAlO3", "space_group": "R-3c", "lattice_lengths_A": [5.35, 5.35, 13.066], "face": "(11-20)", "cells_in_the_ending": 1, "outer_planes_before_relaxing": "O₂, La₂Al₂O at 1.2 Å, O at 1.4 Å, O₄ at 2.6 Å", "hse06_gap_eV": 5.24, "spin_orbit_coupling_included": true, "bare_ionisation_energy_eV": 7.54, "bare_electron_affinity_eV": 2.3}, "film": {"formula": "NbAs", "space_group": "I4_1md", "lattice_lengths_A": [3.454, 3.454, 11.718], "face": "(103)", "cells_in_the_ending": 1, "outer_planes_before_relaxing": "As, NbAs at 0.7 Å, Nb at 1.3 Å, As at 2.6 Å", "bare_work_function_eV": 4.94}, "fit": "3 cells of NbAs(103) on 2 of LaAlO₃(11-20), with [33-1] along [1-102], in 80.7 Å² and 200 atoms; the film is strained by +3.1% and −3.4% in the plane and −0.2% along its normal", "values": {"electron_barrier_eV": 1.7, "hole_barrier_eV": 3.54, "work_of_separation_J_per_m2": 0.87, "shortest_distance_across_A": 2.04, "interface_dipole_eV": 0.94}, "standard_errors": {}, "definitions": {"electron_barrier_eV": "The substrate's conduction edge less the Fermi level.", "hole_barrier_eV": "The Fermi level less the substrate's valence edge.", "work_of_separation_J_per_m2": "The energy to part the interface into two relaxed slabs, with the film still strained.", "shortest_distance_across_A": "The shortest distance between an atom of the substrate and one of the film.", "interface_dipole_eV": "How far joining raises the film's levels against the substrate's, from where a common vacuum level puts them."}, "search": ["the learned potential PET-MAD, with D3's dispersion, relaxed 32 placings of 3 pairs of endings, and has a work of separation of 1.12 J/m² for this one", "LaAlO₃ ends, before relaxing and in one cell of its face, in O₂, La₂Al₂O at 1.2 Å, O at 1.4 Å, O₄ at 2.6 Å", "NbAs ends, before relaxing and in one cell of its face, in As, NbAs at 0.7 Å, Nb at 1.3 Å, As at 2.6 Å"], "other_endings": ["in the same DFT with LaAlO₃ ending in O₂, La₂Al₂O at 1.4 Å, O at 1.6 Å, O₄ at 2.8 Å, which ranks 0.08 J/m² behind: electron barrier 1.75 eV, hole barrier 3.50 eV, dipole +1.00 eV and work of separation 0.95 J/m²", "in the same DFT with LaAlO₃ ending in O₂, La₂Al₂O at 1.4 Å, O at 1.6 Å, O₄ at 2.8 Å, which ranks 0.10 J/m² behind: electron barrier 1.66 eV, hole barrier 3.59 eV, dipole +0.89 eV and work of separation 0.88 J/m²"], "bonding": "shortest distance across 2.04 Å (Nb–O, the film's atom first); contacts within 1.17 times their covalent radii and 0.7 Å of both atoms' shortest: Nb–O 2.5 per nm² at 2.04–2.12 Å, As–La 7.4 per nm² at 3.00–3.76 Å", "structure": {"cell_A": [[5.319, 7.558, 0.0], [-5.36, 7.558, 0.0], [0.0, 0.0, 44.8]], "symbols": "O O O La La Al Al O O O O O O La La Al Al O O O O O O La La Al Al O O O O O O La La Al Al O O O O O O La La Al Al O O O O O O La La Al Al O O O O O O La La Al Al O O O O O O La La Al Al O O O O O O La La Al Al O O O O O O La La Al Al O O O O O O La La Al Al O O O O O O La La Al Al O O O O O O La La Al Al O O O O O O La La Al Al O O O Nb Nb As As Nb Nb As As Nb Nb As As Nb Nb As As Nb Nb As As Nb Nb As As Nb Nb As As Nb Nb As As Nb Nb As As Nb Nb As As Nb Nb As As Nb Nb As As Nb Nb As As Nb Nb As As Nb Nb As As", "substrate_atoms": 140, "positions_from_the_learned_potential_A": [[1.66, 3.76, 6.78], [-1.7, 7.58, 6.78], [-0.03, 13.23, 7.69], [2.65, 5.67, 7.71], [-2.7, 9.45, 7.75], [5.11, 7.54, 7.87], [0.18, 11.36, 7.87], [-0.03, 9.45, 7.81], [-1.47, 11.38, 8.88], [1.41, 7.51, 8.89], [4.13, 7.5, 9.38], [1.18, 3.83, 9.38], [-2.69, 9.45, 10.37], [-0.03, 9.45, 10.47], [-0.03, 13.23, 10.49], [-2.7, 11.33, 10.47], [2.65, 7.57, 10.47], [2.65, 5.67, 10.56], [-4.14, 7.64, 11.69], [-1.25, 11.26, 11.68], [1.46, 3.69, 11.95], [-1.49, 7.64, 11.95], [-0.04, 13.23, 13.0], [2.65, 5.67, 13.15], [-2.7, 9.45, 13.15], [5.32, 7.56, 13.15], [-0.03, 11.34, 13.15], [-0.03, 9.45, 13.3], [-1.44, 11.44, 14.41], [1.39, 7.45, 14.41], [4.06, 7.45, 14.56], [1.25, 3.89, 14.56], [-2.7, 9.45, 15.67], [-0.03, 9.45, 15.82], [-0.04, 13.23, 15.82], [2.66, 3.78, 15.82], [2.65, 7.56, 15.82], [2.65, 5.67, 15.97], [-4.1, 7.66, 17.08], [-1.29, 11.23, 17.08], [1.4, 3.67, 17.23], [-1.43, 7.66, 17.23], [-0.04, 13.23, 18.35], [2.65, 5.67, 18.5], [-2.7, 9.45, 18.5], [5.32, 7.56, 18.5], [-0.03, 11.34, 18.5], [-0.03, 9.45, 18.65], [-1.46, 11.42, 19.74], [1.45, 7.47, 19.68], [4.1, 7.48, 19.97], [1.22, 3.85, 19.98], [-2.69, 9.46, 21.05], [-0.05, 9.45, 21.15], [-0.04, 13.24, 21.13], [-2.69, 11.32, 21.2], [2.63, 7.56, 21.16], [2.65, 5.65, 21.28], [-4.24, 7.64, 22.18], [-1.27, 11.28, 22.39], [1.47, 3.68, 22.86], [-1.52, 7.66, 22.8], [-0.04, 13.27, 23.71], [2.66, 5.69, 23.83], [-2.61, 9.48, 24.21], [-5.19, 7.61, 23.7], [-0.09, 11.35, 23.73], [-0.08, 1.88, 23.96], [-1.18, 11.36, 25.17], [1.58, 7.51, 24.79], [1.64, 11.32, 6.78], [3.64, 7.58, 6.78], [-0.01, 5.67, 7.69], [-2.69, 5.67, 7.71], [2.64, 9.45, 7.75], [-0.23, 7.54, 7.87], [0.2, 3.8, 7.87], [-0.01, 1.89, 7.81], [-1.45, 3.82, 8.88], [-3.92, 7.51, 8.89], [-1.21, 7.5, 9.38], [1.16, 11.39, 9.38], [2.65, 9.45, 10.37], [-0.0, 1.89, 10.47], [-0.01, 5.67, 10.49], [2.64, 11.33, 10.47], [-2.69, 7.57, 10.47], [-2.69, 5.67, 10.56], [1.2, 7.64, 11.69], [-1.23, 3.7, 11.68], [1.43, 11.25, 11.95], [3.85, 7.64, 11.95], [-0.02, 5.67, 13.0], [-2.68, 5.67, 13.15], [2.64, 9.45, 13.15], [-0.02, 7.56, 13.15], [-0.01, 3.78, 13.15], [-0.01, 1.89, 13.3], [-1.42, 3.89, 14.41], [-3.95, 7.45, 14.41], [-1.28, 7.45, 14.56], [1.23, 11.44, 14.56], [2.64, 9.45, 15.67], [-0.01, 1.89, 15.82], [-0.02, 5.67, 15.82], [2.64, 11.34, 15.82], [-2.69, 7.56, 15.82], [-2.68, 5.67, 15.97], [1.24, 7.66, 17.08], [-1.27, 3.67, 17.08], [1.38, 11.23, 17.23], [3.91, 7.66, 17.23], [-0.02, 5.67, 18.35], [-2.68, 5.67, 18.5], [2.64, 9.45, 18.5], [-0.02, 7.56, 18.5], [-0.01, 3.78, 18.5], [-0.01, 1.89, 18.65], [-1.45, 3.86, 19.74], [-3.88, 7.46, 19.67], [-1.23, 7.48, 19.98], [1.2, 11.42, 19.97], [2.63, 9.45, 21.09], [-0.02, 1.91, 21.14], [-0.03, 5.66, 21.14], [-2.68, 3.78, 21.19], [-2.71, 7.58, 21.17], [-2.67, 5.68, 21.29], [1.13, 7.58, 22.22], [-1.23, 3.71, 22.35], [1.46, 11.31, 22.76], [3.81, 7.62, 22.76], [-0.05, 5.64, 23.71], [-2.65, 5.71, 23.86], [2.62, 9.4, 24.0], [0.14, 7.57, 23.72], [-0.17, 3.73, 23.8], [0.01, 9.45, 23.86], [-1.66, 3.79, 25.05], [-3.68, 7.59, 24.7], [-4.08, 6.0, 37.75], [-0.51, 2.68, 37.41], [4.82, 7.84, 38.02], [-0.54, 11.95, 36.92], [-4.08, 8.06, 35.84], [1.24, 12.49, 35.01], [-0.51, 2.31, 34.96], [-0.54, 14.32, 34.35], [1.27, 2.77, 33.08], [-4.08, 7.15, 32.43], [1.25, 12.13, 32.42], [-0.51, 1.38, 31.74], [-0.51, 12.54, 30.51], [1.27, 1.82, 29.84], [-4.06, 6.8, 29.88], [1.25, 11.16, 29.06], [4.88, 7.19, 27.99], [-0.68, 11.54, 27.16], [-4.1, 9.08, 27.22], [1.24, 13.19, 26.72], [-0.52, 6.0, 37.75], [-2.31, 10.24, 37.41], [-2.3, 7.84, 38.02], [-2.3, 4.39, 36.92], [-0.52, 8.06, 35.84], [-0.52, 4.94, 35.01], [-2.31, 9.87, 34.96], [-2.3, 6.76, 34.35], [-0.53, 10.32, 33.08], [-0.52, 7.15, 32.43], [-0.51, 4.57, 32.42], [-2.31, 8.94, 31.74], [-2.31, 4.98, 30.52], [-0.51, 9.36, 29.81], [-0.55, 6.79, 29.87], [-0.56, 3.6, 29.2], [-2.33, 7.18, 27.96], [-2.12, 4.02, 27.11], [-0.59, 8.97, 27.21], [-0.44, 5.89, 26.67], [3.04, 6.0, 37.75], [1.25, 10.24, 37.41], [1.26, 7.84, 38.02], [1.26, 4.39, 36.92], [3.04, 8.06, 35.84], [3.04, 4.94, 35.01], [1.25, 9.87, 34.96], [1.26, 6.76, 34.35], [3.03, 10.32, 33.08], [3.04, 7.15, 32.43], [3.05, 4.57, 32.42], [1.25, 8.94, 31.74], [1.27, 4.99, 30.49], [3.02, 9.36, 29.82], [3.07, 6.79, 29.88], [-2.27, 11.15, 29.21], [1.24, 7.28, 28.02], [1.25, 4.1, 27.51], [3.11, 8.98, 27.23], [2.99, 5.87, 26.8]], "relaxed_positions_A": [[1.66, 3.76, 6.78], [-1.7, 7.58, 6.78], [-0.03, 13.23, 7.69], [2.65, 5.67, 7.71], [-2.7, 9.45, 7.75], [5.11, 7.54, 7.87], [0.18, 11.36, 7.87], [-0.03, 9.45, 7.81], [-1.47, 11.38, 8.88], [1.41, 7.51, 8.89], [4.13, 7.5, 9.38], [1.18, 3.83, 9.38], [-2.69, 9.45, 10.37], [-0.03, 9.45, 10.47], [-0.03, 13.23, 10.49], [-2.7, 11.33, 10.47], [2.65, 7.57, 10.47], [2.65, 5.67, 10.56], [-4.14, 7.64, 11.69], [-1.25, 11.26, 11.68], [1.46, 3.69, 11.95], [-1.49, 7.64, 11.95], [-0.04, 13.23, 13.0], [2.65, 5.67, 13.15], [-2.7, 9.45, 13.15], [5.32, 7.56, 13.15], [-0.03, 11.34, 13.15], [-0.03, 9.45, 13.3], [-1.44, 11.44, 14.41], [1.39, 7.45, 14.41], [4.06, 7.45, 14.56], [1.25, 3.89, 14.56], [-2.7, 9.45, 15.67], [-0.03, 9.45, 15.82], [-0.04, 13.23, 15.82], [2.66, 3.78, 15.82], [2.65, 7.56, 15.82], [2.65, 5.67, 15.97], [-4.1, 7.66, 17.08], [-1.29, 11.23, 17.08], [1.4, 3.67, 17.23], [-1.43, 7.66, 17.23], [-0.04, 13.23, 18.35], [2.65, 5.67, 18.5], [-2.7, 9.45, 18.5], [5.32, 7.56, 18.5], [-0.03, 11.34, 18.5], [-0.03, 9.45, 18.65], [-1.47, 11.43, 19.74], [1.46, 7.46, 19.67], [4.11, 7.48, 19.97], [1.21, 3.85, 19.98], [-2.68, 9.46, 21.06], [-0.05, 9.45, 21.17], [-0.04, 13.24, 21.15], [-2.69, 11.33, 21.21], [2.63, 7.55, 21.16], [2.65, 5.66, 21.29], [-4.23, 7.64, 22.2], [-1.27, 11.29, 22.39], [1.47, 3.69, 22.85], [-1.51, 7.65, 22.79], [-0.03, 13.27, 23.71], [2.68, 5.67, 23.87], [-2.62, 9.48, 24.16], [-5.18, 7.61, 23.72], [-0.09, 11.34, 23.74], [-0.07, 1.89, 23.94], [-1.17, 11.36, 25.19], [1.6, 7.5, 24.77], [1.64, 11.32, 6.78], [3.64, 7.58, 6.78], [-0.01, 5.67, 7.69], [-2.69, 5.67, 7.71], [2.64, 9.45, 7.75], [-0.23, 7.54, 7.87], [0.2, 3.8, 7.87], [-0.01, 1.89, 7.81], [-1.45, 3.82, 8.88], [-3.92, 7.51, 8.89], [-1.21, 7.5, 9.38], [1.16, 11.39, 9.38], [2.65, 9.45, 10.37], [-0.0, 1.89, 10.47], [-0.01, 5.67, 10.49], [2.64, 11.33, 10.47], [-2.69, 7.57, 10.47], [-2.69, 5.67, 10.56], [1.2, 7.64, 11.69], [-1.23, 3.7, 11.68], [1.43, 11.25, 11.95], [3.85, 7.64, 11.95], [-0.02, 5.67, 13.0], [-2.68, 5.67, 13.15], [2.64, 9.45, 13.15], [-0.02, 7.56, 13.15], [-0.01, 3.78, 13.15], [-0.01, 1.89, 13.3], [-1.42, 3.89, 14.41], [-3.95, 7.45, 14.41], [-1.28, 7.45, 14.56], [1.23, 11.44, 14.56], [2.64, 9.45, 15.67], [-0.01, 1.89, 15.82], [-0.02, 5.67, 15.82], [2.64, 11.34, 15.82], [-2.69, 7.56, 15.82], [-2.68, 5.67, 15.97], [1.24, 7.66, 17.08], [-1.27, 3.67, 17.08], [1.38, 11.23, 17.23], [3.91, 7.66, 17.23], [-0.02, 5.67, 18.35], [-2.68, 5.67, 18.5], [2.64, 9.45, 18.5], [-0.02, 7.56, 18.5], [-0.01, 3.78, 18.5], [-0.01, 1.89, 18.65], [-1.46, 3.87, 19.73], [-3.88, 7.46, 19.67], [-1.23, 7.48, 19.98], [1.2, 11.42, 19.97], [2.63, 9.45, 21.08], [-0.02, 1.91, 21.16], [-0.03, 5.66, 21.16], [-2.68, 3.78, 21.2], [-2.7, 7.58, 21.18], [-2.68, 5.68, 21.3], [1.12, 7.59, 22.21], [-1.23, 3.71, 22.36], [1.46, 11.3, 22.77], [3.82, 7.62, 22.76], [-0.05, 5.64, 23.69], [-2.66, 5.71, 23.88], [2.64, 9.39, 24.01], [0.15, 7.56, 23.72], [-0.17, 3.75, 23.81], [0.01, 9.44, 23.85], [-1.65, 3.8, 25.08], [-3.68, 7.6, 24.72], [-4.09, 6.02, 37.8], [-0.52, 2.7, 37.46], [4.81, 7.86, 38.07], [-0.55, 11.97, 36.97], [-4.09, 8.08, 35.89], [1.23, 12.51, 35.07], [-0.52, 2.33, 35.01], [-0.55, 14.33, 34.4], [1.26, 2.78, 33.13], [-4.09, 7.17, 32.48], [1.24, 12.15, 32.47], [-0.52, 1.4, 31.8], [-0.52, 12.54, 30.55], [1.27, 1.82, 29.88], [-4.08, 6.81, 29.89], [1.24, 11.15, 29.11], [4.86, 7.19, 27.98], [-0.69, 11.52, 27.17], [-4.09, 9.09, 27.26], [1.24, 13.17, 26.75], [-0.53, 6.02, 37.8], [-2.32, 10.26, 37.46], [-2.31, 7.86, 38.07], [-2.31, 4.41, 36.97], [-0.53, 8.08, 35.89], [-0.53, 4.96, 35.07], [-2.32, 9.89, 35.01], [-2.31, 6.78, 34.4], [-0.54, 10.34, 33.13], [-0.53, 7.17, 32.48], [-0.52, 4.59, 32.47], [-2.32, 8.96, 31.8], [-2.33, 4.99, 30.56], [-0.53, 9.37, 29.88], [-0.57, 6.81, 29.91], [-0.55, 3.62, 29.25], [-2.34, 7.18, 27.99], [-2.12, 4.0, 27.14], [-0.56, 8.96, 27.26], [-0.44, 5.89, 26.68], [3.03, 6.02, 37.8], [1.24, 10.26, 37.46], [1.25, 7.86, 38.07], [1.25, 4.41, 36.97], [3.03, 8.08, 35.89], [3.03, 4.96, 35.07], [1.24, 9.89, 35.01], [1.25, 6.78, 34.4], [3.02, 10.34, 33.13], [3.03, 7.17, 32.48], [3.04, 4.59, 32.47], [1.24, 8.96, 31.8], [1.26, 5.03, 30.56], [3.01, 9.38, 29.87], [3.07, 6.81, 29.92], [-2.3, 11.17, 29.25], [1.23, 7.26, 28.1], [1.24, 4.12, 27.52], [3.06, 8.98, 27.27], [2.99, 5.84, 26.85]], "largest_force_eV_per_A": 0.022}, "notes_on_the_results": {"known_limit": "An outer plane is only partly filled on LaAlO₃(11-20) (which keeps O₂ of a plane of O₄). Such a face's bare levels may be far from a real surface's, and so may the line-up where the crystals hardly bond. Against measurements of liquid metals on crystals with a gap, this method's works of separation did worse than predicting no change. They are those of ideal, clean faces, and can be many times the measured ones, above all on diamond, SiC and nitrides. Where a line on other endings gives only their values, their warnings weren't printed. Such an ending may have a field, charge in its bands, next to no gap or rearranged atoms, as about half of those in a test of junctions did."}, "run_times": ["structure search with the learned potential PET-MAD and D3 (200 atoms): 629 s on 16 vCPUs (AMD EPYC).", "r²SCAN+rVV10 potentials and edges of a bulk crystal in our DFT code (10 atoms): 9 s on 16 vCPUs (Intel Xeon).", "HSE06 band edges of a bulk crystal in our DFT code (10 atoms): 6 s on 16 vCPUs (AMD EPYC).", "r²SCAN+rVV10 relaxation of a slab in our DFT code, 7 runs (60 to 200 atoms): 58 to 546 s each on 16 vCPUs (AMD EPYC, Intel Xeon).", "r²SCAN+rVV10 single point of a slab in our DFT code, 7 runs (60 to 200 atoms): 72 to 493 s each on 16 vCPUs (AMD EPYC)."]}